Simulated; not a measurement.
{"reaction": "Rh(CH2CHCH2)3 + Al(CH3)2Cl → Rh(CH2CHCH2)2Cl + Al(CH2CHCH2)(CH3)2", "what": "Exchange of ligands in the gas: CH2CHCH2 on Rh changes places with Cl on the Al of Al(CH3)2Cl.", "abbreviations": {"CH2CHCH2": "allyl"}, "about": "One reaction of two uncharged molecules in the gas. The first is a precursor for atomic layer or chemical vapour deposition, a fragment of one or the product of its earlier exchanges, and the other a co-reactant, etchant, by-product or radical that it may meet. Such reactions run where doses overlap, and are only analogues of those on a surface. The reaction was listed by rule, so the same pair may react faster in another way, and its molecules may never have been made. Each is taken as a monomer, though some, such as BH3 and many of Al's, dimerise. Formulas show which atoms are joined, and no multiple bonds.", "method": {"program": "PySCF 2.15.1, in Gaussian basis sets with density fitting. Elements beyond Kr have scalar-relativistic core potentials, and lighter ones no relativity.", "search": "The learned potential OrbMol-v2 searched each molecule's shapes, conformers and spins. It sought the path from random guesses with the bonds half made, and by drawing the free molecules together, and followed each saddle down on both sides. Isomers of one complex are taken to interconvert freely.", "structures": "The lowest few forms of each molecule and the lowest path's saddles were relaxed in ωB97X-D3(BJ), in def2-TZVP with def2-SVP on C and H. So were that path's intermediates, and the reactants' complex and the deepest one where the potential binds them by over 34 kJ/mol, in one whole spin. That functional also gave the harmonic vibrations (by finite differences), the dipoles, the Mayer bond orders and the Hirshfeld charges, whose free atoms are spherical, spin-restricted Hartree–Fock ones.", "energies": "Single points on those structures in def2-TZVPD, with no counterpoise correction. ωB97M-V is the main method, and each molecule has the spin that is lowest in it. Open shells are unrestricted, and so is a singlet saddle, pair's complex or molecule with a partly filled d shell, where ωB97X-D3(BJ) finds that lower. Those states were tested for stability only in that functional, from which the others start. The d⁰ molecules of Cr, Ru and Os were tested too, unless a doubt says otherwise, but are taken as open shells only where all four functionals prefer that by 8 kJ/mol or more, since exact exchange favours it. Other singlet molecules are restricted and untested. r²SCAN has no exact exchange, and usually puts barriers too low. Spin–orbit coupling is left out, but for the levels of free O, OH and halogen atoms, which are from separate first-order PBE0 runs in our DFT code.", "thermal_terms": "Ideal gases at 1 bar, of rigid rotors with unscaled harmonic vibrations, each in one conformer. The entropy of modes under about 100 cm⁻¹ is damped by Grimme's formula. All the methods share these terms.", "rates": "Transition-state theory from the free reactants over each saddle, with Eckart's tunnelling. That is in series with their meeting, as hard spheres 5 Å across, and with the products' parting, by detailed balance with such a meeting (or for a single product, with its falling apart at kT/h). They're forward rates, in the limit of high pressure, with any complex in a steady state. An error of 10 kJ/mol changes one eightfold at 300 °C. The shared entropies' error can be tenfold too, and isn't in the spread."}, "known_errors": ["Against measurements on small molecules, ωB97M-V missed three of our five marks. Its reaction enthalpies are off by 7 kJ/mol on average (8%) in 27 cases with no transition metal, which passed, and by 20 (24%) in 14 with one, which missed. Its 16 rates of abstraction are off threefold on average, which passed. Its 12 other rates are off twentyfold, and their changes between like cases by 106%, which missed. The worst are its only two of transition metals: Ti(NMe2)4 with NH3 is ten million times too slow, for no known reason, and Fe(CO)4 with H2, which changes spin, 20,000 times too fast. Its 20 activation energies are off by 7 kJ/mol (42%), which missed. In that order CCSD(T), which lacks that Ti case, is off by 6%, 16%, elevenfold, eightfold and 21%. Four more cases have no calculated rate. Nearly all the rates are of silanes and germanes, and none is of Mo, W, Ru, Rh or Ir, nor of an exchange between centres, a silylation, an addition to an oxo or a transfer of O.", "In 47 random cases with a rate, most of them small, a separate search from other random starts gave one over ten times higher in 1 (2%), by 300,000 times, and over ten times lower in 2.", "DFT refines only the potential's lowest saddle for a stage, unless that fails. "], "molecules": {"Rh(CH2CHCH2)3": {"spin": "singlet", "reacting_bonds": ["Rh–C 2.13 Å, order 0.49; summed over that group's 3 donor atoms, 1.77"], "charges_e": ["Rh +0.39"], "dipole_D": 0.42, "symmetry_number": 1}, "Al(CH3)2Cl": {"spin": "singlet", "reacting_bonds": ["Al–Cl 2.11 Å, order 1.14"], "charges_e": ["Al +0.58"], "dipole_D": 2.18, "symmetry_number": 2}, "Rh(CH2CHCH2)2Cl": {"search": "This form is from a further search, which started from a like molecule's form. It's 1 kJ/mol under the first search's in ωB97M-V, from which the path was sought.", "spin": "singlet", "reacting_bonds": ["Rh–Cl 2.35 Å, order 0.78"], "charges_e": ["Rh +0.38"], "dipole_D": 5.86, "symmetry_number": 1}, "Al(CH2CHCH2)(CH3)2": {"spin": "singlet", "reacting_bonds": ["Al–C 2.00 Å, order 0.89; summed over that group's 3 donor atoms, 1.48"], "charges_e": ["Al +0.49"], "dipole_D": 0.7, "symmetry_number": 1}}, "reaction_enthalpy_at_298_K_kJ_mol": {"ωB97M-V": 114.4, "PW6B95-D3(BJ)": 107.8, "PBE0-D3(BJ)": 111.5, "r²SCAN-D4": 113.8, "range": "6.6 kJ/mol, 6% of their mean size", "signs": "agree"}, "of_which_zero_point_kJ_mol": -4.0, "reaction_entropy_at_298_K_J_mol_K": 25.3, "ωB97M-V_reaction_free_energy_at_1_bar_kJ_mol": {"100 °C": 105.0, "200 °C": 102.6, "300 °C": 100.1, "400 °C": 97.7}, "paths": [{"whole_spin": "singlet", "tries": 104, "path": "The lowest found. A lower one may exist.", "stages": [{"saddle_between": "the reactants' complex and an intermediate with both the old and the new bonds, by descents on the potential, whose saddle is like this one", "imaginary_mode_cm-1": "103i", "enthalpy_over_the_free_reactants_at_298_K_kJ_mol": {"ωB97M-V": 14.6, "PW6B95-D3(BJ)": 7.6, "PBE0-D3(BJ)": 12.2, "r²SCAN-D4": 10.3, "range": "7.0 kJ/mol, 63% of their mean size", "signs": "agree"}, "of_which_zero_point_kJ_mol": 4.5, "entropy_at_298_K_J_mol_K": -203.4, "parting": ["Rh–C 2.27 Å, order 0.48; summed over that group's 3 donor atoms, 0.94", "Al–Cl 2.21 Å, order 0.85"], "forming": ["Rh–Cl 3.27 Å, order 0.10", "Al–C 2.10 Å, order 0.65; summed over that group's 3 donor atoms, 0.69"], "charge_on_the_first_reactants_atoms_e": 0.38, "structure_Å": "Rh 0.00 0.00 0.00; C -0.93 -1.00 1.78; H -1.36 -1.91 1.38; H -0.28 -1.10 2.66; C -1.50 0.24 1.50; H -1.31 1.10 2.15; C -2.02 0.43 0.16; H -2.34 1.44 -0.13; H -2.60 -0.37 -0.30; C -0.57 -1.87 -1.16; H -1.13 -2.52 -0.49; H -1.08 -1.55 -2.07; C 0.82 -1.88 -1.13; H 1.34 -1.48 -2.01; C 1.66 -2.34 -0.05; H 2.53 -2.88 -0.47; H 1.16 -2.95 0.70; C 0.41 2.09 0.41; H 0.98 2.33 1.31; H -0.55 2.61 0.30; C 1.11 1.68 -0.75; H 2.18 1.48 -0.68; C 0.38 1.15 -1.83; H -0.60 1.54 -2.08; H 0.93 0.68 -2.65; Al 3.15 -1.17 0.87; C 4.09 -0.21 -0.58; H 5.01 -0.76 -0.85; H 4.42 0.80 -0.28; H 3.51 -0.09 -1.52; C 4.18 -2.52 1.87; H 3.55 -3.07 2.60; H 4.99 -2.04 2.45; H 4.65 -3.27 1.21; Cl 2.27 0.21 2.35"}, {"no_barrier": "On the potential the free products can fall together into an intermediate with both the old and the new bonds with no barrier. ωB97X-D3(BJ) single points at 16 places on that approach, from +9 to -167 kJ/mol over those molecules in their lowest spins, show none over 4 kJ/mol, though one between two of them wouldn't show, and that functional and basis tend to bind more than ωB97M-V does."}], "lowest_complexes_found": [{"what": "the reactants' complex", "enthalpy_over_the_free_reactants_at_298_K_kJ_mol": {"ωB97M-V": -56.3, "PW6B95-D3(BJ)": -64.9, "PBE0-D3(BJ)": -50.3, "r²SCAN-D4": -44.5, "range": "20.4 kJ/mol, 38% of their mean size", "signs": "agree"}, "entropy_at_298_K_J_mol_K": -205.4, "parting": ["Rh–C 2.18 Å, order 0.46; summed over that group's 3 donor atoms, 1.79", "Al–Cl 2.19 Å, order 0.96"], "forming": ["Rh–Cl 3.92 Å, order 0.00", "Al–C 2.84 Å, order 0.03"], "other_bonds_between_the_two": ["Rh–Al 2.73 Å, order 0.19"], "charge_on_the_first_reactants_atoms_e": 0.4}, {"what": "an intermediate with both the old and the new bonds", "enthalpy_over_the_free_reactants_at_298_K_kJ_mol": {"ωB97M-V": -42.6, "PW6B95-D3(BJ)": -43.5, "PBE0-D3(BJ)": -45.8, "r²SCAN-D4": -45.4, "range": "3.2 kJ/mol, 7% of their mean size", "signs": "agree"}, "entropy_at_298_K_J_mol_K": -190.1, "parting": ["Rh–C 2.32 Å, order 0.47; summed over that group's 3 donor atoms, 0.65", "Al–Cl 2.27 Å, order 0.65"], "forming": ["Rh–Cl 2.48 Å, order 0.46", "Al–C 2.04 Å, order 0.75; summed over that group's 3 donor atoms, 0.83"], "charge_on_the_first_reactants_atoms_e": 0.24}]}], "rates": {"°C": [100, 200, 300, 400], "log10_rate_constant_cm3_per_molecule_and_s": {"ωB97M-V": [-24.3, -20.8, -18.7, -17.8], "PW6B95-D3(BJ)": [-23.3, -20.1, -18.1, -17.3], "PBE0-D3(BJ)": [-23.9, -20.5, -18.5, -17.6], "r²SCAN-D4": [-24.2, -20.8, -18.6, -17.5], "range": [1.0, 0.7, 0.6, 0.5]}, "ωB97M-V_log10_chance_per_collision": [-14.7, -11.3, -9.2, -8.4], "ωB97M-V_limited_at_300_°C_by": "the products' parting, so this is only a ceiling, and the need to line up can make the real rate far lower", "ωB97M-V_tunnelling_factor_at_the_highest_saddle": [1.0, 1.0, 1.0, 1.0]}, "run_times": ["search over shapes, conformers and spins, with the learned potential OrbMol-v2 (25 atoms): 241 s on 16 vCPUs (AMD EPYC).", "ωB97X-D3(BJ) relaxations and vibrations, and single points in four functionals, in PySCF, 3 runs (17 to 25 atoms): 401 to 2,402 s each on 8 vCPUs (AMD EPYC, Intel Xeon).", "search over shapes, conformers and spins, with the learned potential OrbMol-v2, 3 runs (10 to 18 atoms): 28 to 109 s each on 4 vCPUs (AMD EPYC, Intel Xeon).", "ωB97X-D3(BJ) relaxations and vibrations, and single points in four functionals, in PySCF (10 atoms): 141 s on 4 vCPUs (AMD EPYC).", "search for a reaction's path, with the learned potential OrbMol-v2 (35 atoms): 2,265 s on 16 vCPUs (AMD EPYC).", "ωB97X-D3(BJ) saddle search and vibrations, and single points in four functionals, in PySCF (35 atoms): 6,758 s on 16 vCPUs (AMD EPYC).", "ωB97X-D3(BJ) single points along a path, in PySCF (35 atoms): 1,470 s on 16 vCPUs (AMD EPYC).", "ωB97X-D3(BJ) relaxation of a complex, its vibrations, and single points in four functionals, in PySCF, 2 runs (35 atoms): 5,385 to 7,921 s each on 16 vCPUs (AMD EPYC, Intel Xeon).", "ωB97X-D3(BJ) relaxations and vibrations, and single points in four functionals, in PySCF (18 atoms): 828 s on 16 vCPUs (AMD EPYC)."]}